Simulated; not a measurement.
{"material": "R3m InGaZnO₄(11-20) on Pnma GeS(100)", "family": "junctions of semiconductors and insulators", "design": {"substrate": "GeS", "film": "InGaZnO4", "fit": 1}, "method": "One abrupt interface between two stoichiometric slabs in vacuum, at 0 K, with the film strained to the substrate. Indices are on the axes of each space group's standard setting. Each crystal was relaxed beforehand in r²SCAN+rVV10 in VASP. The learned potential PET-MAD ranked its faces and endings, and with D3 chose the arrangement, and but for magnetic metals and some other magnets set the film's thinning and inner displacements and each slab's far face, which DFT holds as they are. r²SCAN+rVV10 in our DFT code (PAW, 480 eV, dipole correction) relaxed up to 6 Å on each side of the interface, and the same atoms of each slab alone, for up to three pairs of endings. The values are those of the pair with the highest work of separation less the cost of its two cuts, which is the potential's less what the bare slabs gain in DFT. Band edges are those of the unstrained bulk crystals in HSE06, plus any spin–orbit shift from r²SCAN in VASP, lined up by the atoms' potentials in each slab's middle, and followed to the interface along any field there.", "check_against_measurements": {"summary": "The valence offsets were compared with published measurements on 103 pairs, whatever face was measured, and the conduction offsets on 40, many of them derived from measured gaps. They were 0.91 and 0.93 eV off (root mean square). Half of the valence offsets were within 0.38 eV, but 19 missed by over 1 eV, and the worst by 3.9 eV. Sorted afterwards, those with a face that is said to be made neutral by a partly filled plane, or with a warning of a field, did no better than predicting no change, and those with a gap of over 6 eV were about 1.2 eV off. The work and the dipole are unchecked. About a fifth of the library was added after this comparison: most of its magnets, ordered alloys and semimetals, every crystal of over 24 atoms, and those with Pr, Nd or a noble gas.", "properties": {"valence offset": {"bar": "missed, with a mean error in a change of 0.92 eV, against a bar of 0.35 and 1.76 for predicting no change", "least_change_taken_as_resolved": "0.95 eV"}, "conduction offset": {"bar": "missed, with a mean error in a change of 0.70 eV, against a bar of 0.35 and 1.42 for predicting no change", "least_change_taken_as_resolved": "0.95 eV"}}}, "known_limit": "Our DFT code often warns that a k-mesh, which is shifted off Γ, lacks the crystal's symmetry. For 107 bulk crystals with that warning, the HSE06 gaps were within 0.1 eV of VASP's. Its effect on the slabs is untested.", "warnings": ["InGaZnO₄ is a small ordered cell, which stands for a crystal whose mixed atoms are usually disordered. Its gap and band edges may differ from a random one's by a few tenths of an eV.", "Nothing tests how far the two crystals would react in time, or whether this interface could be grown. Other faces, endings or oxygen contents can give very different values."], "caution": "Some of these results are doubtful; see the notes after them.", "substrate": {"formula": "GeS", "space_group": "Pnma", "lattice_lengths_A": [10.519, 3.602, 4.409], "face": "(100)", "cells_in_the_ending": 1, "outer_planes_before_relaxing": "GeS, GeS at 2.5 Å", "on_the_relaxed_bare_face": "each element's outermost atom lies at a depth of 0.0 Å for Ge and 0.3 Å for S", "hse06_gap_eV": 1.69, "r2scan_rvv10_gap_without_spin_orbit_coupling_eV": 1.3, "spin_orbit_coupling_included": true, "bare_ionisation_energy_eV": 5.16, "bare_electron_affinity_eV": 3.47}, "film": {"formula": "InGaZnO4", "space_group": "R3m", "lattice_lengths_A": [3.31, 3.31, 25.721], "face": "(11-20)", "cells_in_the_ending": 1, "outer_planes_before_relaxing": "InGaZnO₄, InGaZnO₄ at 1.7 Å", "on_the_relaxed_bare_face": "each element's outermost atom lies at a depth of 0.0 Å for O, 0.3 Å for In, 0.3 Å for Ga and 0.3 Å for Zn", "note": "The lattice lengths are the unstrained crystal's, and the bare levels the strained film's.", "hse06_gap_eV": 2.99, "r2scan_rvv10_gap_without_spin_orbit_coupling_eV": 1.71, "spin_orbit_coupling_included": true, "bare_ionisation_energy_eV": 7.16, "bare_electron_affinity_eV": 4.18}, "fit": "2 cells of InGaZnO₄(11-20) on 6 of GeS(100), with [1-100] along [011], in 95.3 Å² and 274 atoms; the film is strained by −0.1% and −2.9% in the plane and +1.8% along its normal", "values": {"valence_offset_eV": -2.01, "conduction_offset_eV": -0.72, "work_of_separation_J_per_m2": 0.66, "shortest_distance_across_A": 1.93, "interface_dipole_eV": -0.01, "alignment": "staggered (type II), with the lower conduction edge in InGaZnO₄ and the higher valence edge in GeS"}, "standard_errors": {}, "definitions": {"valence_offset_eV": "The film's valence edge less the substrate's.", "conduction_offset_eV": "The film's conduction edge less the substrate's.", "work_of_separation_J_per_m2": "The energy to part the interface into two relaxed slabs, with the film still strained.", "shortest_distance_across_A": "The shortest distance between an atom of the substrate and one of the film.", "interface_dipole_eV": "How far joining raises the film's levels against the substrate's, from where a common vacuum level puts them."}, "search": ["the learned potential PET-MAD, with D3's dispersion, relaxed 32 placings, and has a work of separation of 0.65 J/m² for this one", "GeS ends, before relaxing and in one cell of its face, in GeS, GeS at 2.5 Å", "InGaZnO₄ ends, before relaxing and in one cell of its face, in InGaZnO₄, InGaZnO₄ at 1.7 Å"], "other_endings": [], "bonding": "shortest distance across 1.93 Å (O–Ge, the film's atom first); contacts within 1.17 times their covalent radii and 0.7 Å of both atoms' shortest: O–Ge 3.1 per nm² at 1.93–2.01 Å, Zn–S 1.0 per nm² at 2.45 Å, In–S 1.0 per nm² at 2.48 Å, Ga–Ge 1.0 per nm² at 2.70 Å, Zn–Ge 1.0 per nm² at 2.76 Å, In–Ge 1.0 per nm² at 2.85 Å", "structure": {"cell_A": [[3.602, 4.409, 0.0], [-14.408, 8.819, 0.0], [0.0, 0.0, 57.6]], "symbols": "Ge S S Ge Ge S S Ge Ge S S Ge Ge S S Ge Ge S S Ge Ge S S Ge Ge S S Ge Ge S S Ge Ge S S Ge Ge S S Ge Ge S S Ge Ge S S Ge Ge S S Ge Ge S S Ge Ge S S Ge Ge S S Ge Ge S S Ge Ge S S Ge Ge S S Ge Ge S S Ge Ge S S Ge Ge S S Ge Ge S S Ge Ge S S Ge Ge S S Ge Ge S S Ge Ge S S Ge Ge S S Ge Ge S S Ge Ge S S Ge Zn In Ga O O O O Zn In Ga O O O O Zn In Ga O O O O Zn In Ga O O O O Zn In Ga O O O O Zn In Ga O O O O Zn In Ga O O O O Zn In Ga O O O O Zn In Ga O O O O Zn In Ga O O O O Zn In Ga O O O O Zn In Ga O O O O Zn In Ga O O O O Zn In Ga O O O O Zn In Ga O O O O Zn In Ga O O O O Zn In Ga O O O O Zn In Ga O O O O Zn In Ga O O O O Zn In Ga O O O O Zn In Ga O O O O Zn In Ga O O O O", "substrate_atoms": 120, "positions_from_the_learned_potential_A": [[-8.11, 11.46, 7.14], [-13.51, 8.66, 7.45], [-8.1, 10.87, 9.48], [-9.9, 9.28, 9.79], [-11.71, 8.24, 12.51], [-9.91, 11.05, 12.8], [-8.1, 8.85, 14.87], [-9.91, 10.44, 15.17], [-11.71, 7.19, 17.77], [-13.51, 8.79, 18.06], [-8.1, 10.99, 20.13], [-9.91, 9.4, 20.43], [-11.71, 8.24, 23.03], [-9.91, 11.05, 23.32], [-8.1, 8.85, 25.39], [-9.91, 10.44, 25.69], [-11.76, 7.25, 28.29], [-13.51, 8.78, 28.53], [-8.04, 10.93, 30.75], [-9.75, 9.29, 31.17], [-4.5, 7.06, 7.14], [-6.3, 8.66, 7.45], [-4.5, 6.47, 9.48], [-6.3, 4.87, 9.79], [-4.5, 8.24, 12.51], [-6.3, 6.64, 12.8], [-4.5, 4.44, 14.87], [-6.3, 6.03, 15.17], [-4.5, 7.19, 17.77], [-6.3, 8.79, 18.06], [-4.5, 6.58, 20.13], [-6.3, 4.99, 20.43], [-4.5, 8.24, 23.03], [-6.3, 6.64, 23.32], [-4.5, 4.44, 25.39], [-6.3, 6.03, 25.69], [-4.47, 7.17, 28.3], [-6.36, 8.68, 28.66], [-4.51, 6.67, 30.63], [-6.21, 4.88, 30.95], [-8.11, 7.06, 7.14], [-9.9, 8.66, 7.45], [-8.1, 6.47, 9.48], [-6.3, 9.28, 9.79], [-8.1, 8.24, 12.51], [-9.91, 6.64, 12.8], [-4.5, 8.85, 14.87], [-6.3, 10.44, 15.17], [-8.1, 7.19, 17.77], [-9.91, 8.79, 18.06], [-8.1, 6.58, 20.13], [-6.3, 9.4, 20.43], [-8.1, 8.24, 23.03], [-9.91, 6.64, 23.32], [-4.5, 8.85, 25.39], [-6.3, 10.44, 25.69], [-8.22, 7.12, 28.34], [-9.92, 8.78, 28.7], [-8.14, 6.45, 30.66], [-6.28, 9.38, 30.92], [-0.9, 7.06, 7.14], [-6.3, 4.25, 7.45], [-0.9, 6.47, 9.48], [-2.7, 4.87, 9.79], [-4.5, 3.83, 12.51], [-2.7, 6.64, 12.8], [-0.9, 4.44, 14.87], [-2.7, 6.03, 15.17], [-4.5, 2.78, 17.77], [-6.3, 4.38, 18.06], [-0.9, 6.58, 20.13], [-2.7, 4.99, 20.43], [-4.5, 3.83, 23.03], [-2.7, 6.64, 23.32], [-0.9, 4.44, 25.39], [-2.7, 6.03, 25.69], [-4.33, 2.85, 28.54], [-6.27, 4.41, 28.63], [-0.87, 6.97, 30.83], [-2.56, 5.43, 31.0], [-11.71, 11.46, 7.14], [0.9, 4.25, 7.45], [-11.7, 10.87, 9.48], [-13.5, 9.28, 9.79], [2.7, 3.83, 12.51], [0.9, 2.24, 12.8], [-11.71, 8.85, 14.87], [0.9, 1.63, 15.17], [-11.71, 11.6, 17.77], [0.9, 4.38, 18.06], [-11.71, 10.99, 20.13], [-13.51, 9.4, 20.43], [2.7, 3.83, 23.03], [0.9, 2.24, 23.32], [-11.71, 8.85, 25.39], [0.9, 1.63, 25.69], [-11.64, 11.61, 28.48], [1.02, 4.29, 28.76], [-11.47, 10.94, 31.13], [-13.19, 9.12, 31.39], [-0.9, 2.65, 7.14], [-2.7, 4.25, 7.45], [-0.9, 2.06, 9.48], [0.9, 4.87, 9.79], [-0.9, 3.83, 12.51], [-2.7, 2.24, 12.8], [2.7, 4.44, 14.87], [0.9, 6.03, 15.17], [-0.9, 2.78, 17.77], [-2.7, 4.38, 18.06], [-0.9, 2.17, 20.13], [0.9, 4.99, 20.43], [-0.9, 3.83, 23.03], [-2.7, 2.24, 23.32], [2.7, 4.44, 25.39], [0.9, 6.03, 25.69], [-0.68, 2.8, 28.61], [-2.48, 4.47, 28.85], [-0.52, 1.97, 31.38], [0.46, 4.17, 32.05], [-11.07, 12.17, 50.1], [-1.76, 2.01, 50.19], [-2.66, 4.91, 50.18], [-3.62, 3.31, 50.29], [-3.93, 6.2, 50.45], [-1.07, 3.98, 50.46], [1.8, 4.37, 50.36], [-12.86, 9.55, 48.76], [0.35, 3.97, 48.75], [-4.42, 2.85, 48.66], [-2.03, 5.81, 48.6], [-5.87, 4.15, 48.78], [0.66, 6.05, 48.43], [-0.06, 1.88, 48.75], [-11.06, 11.72, 46.98], [-1.4, 1.71, 46.96], [-2.58, 5.06, 46.96], [-3.89, 3.66, 46.98], [-4.09, 6.35, 47.02], [-1.08, 3.85, 47.0], [1.75, 4.0, 46.99], [-12.89, 9.52, 45.31], [0.33, 3.95, 45.31], [-4.38, 2.85, 45.31], [-2.01, 5.8, 45.31], [-5.89, 4.08, 45.3], [0.73, 6.09, 45.31], [-0.07, 1.84, 45.31], [-11.09, 11.73, 43.62], [-1.47, 1.75, 43.62], [-2.58, 5.06, 43.62], [-3.81, 3.59, 43.62], [-4.09, 6.28, 43.62], [-1.07, 3.88, 43.62], [1.73, 4.04, 43.62], [-12.89, 9.52, 41.94], [0.33, 3.95, 41.94], [-4.38, 2.85, 41.94], [-2.01, 5.8, 41.94], [-5.89, 4.08, 41.94], [0.73, 6.09, 41.94], [-0.07, 1.84, 41.94], [-11.09, 11.73, 40.25], [-1.47, 1.75, 40.25], [-2.58, 5.06, 40.25], [-3.81, 3.59, 40.25], [-4.09, 6.28, 40.25], [-1.07, 3.88, 40.25], [1.73, 4.04, 40.25], [-12.89, 9.52, 38.57], [0.33, 3.95, 38.57], [-4.38, 2.85, 38.57], [-2.01, 5.8, 38.57], [-5.89, 4.08, 38.57], [0.73, 6.09, 38.57], [-0.07, 1.84, 38.57], [-11.06, 11.71, 36.91], [-1.44, 1.73, 36.94], [-2.57, 5.06, 36.9], [-3.82, 3.61, 36.9], [-4.09, 6.3, 36.87], [-1.07, 3.85, 36.88], [1.77, 4.01, 36.95], [-12.91, 9.54, 35.17], [0.42, 3.9, 35.29], [-4.34, 2.82, 35.23], [-1.98, 5.79, 35.24], [-5.83, 4.07, 35.14], [0.74, 5.97, 35.37], [-0.12, 1.84, 35.12], [-11.04, 11.69, 33.47], [-1.68, 1.98, 33.63], [-2.59, 5.02, 33.57], [-3.41, 3.35, 33.69], [-4.01, 6.23, 33.54], [-0.85, 4.13, 33.46], [1.76, 4.08, 33.49], [-5.67, 5.55, 50.1], [-7.16, 8.63, 50.19], [-8.06, 11.53, 50.18], [-9.02, 9.92, 50.29], [-12.93, 8.4, 50.45], [-10.08, 6.18, 50.46], [-7.21, 6.58, 50.36], [-3.85, 7.34, 48.76], [-8.65, 6.18, 48.75], [-9.82, 9.47, 48.66], [-11.04, 8.02, 48.6], [-11.28, 10.76, 48.78], [-8.34, 8.25, 48.43], [-5.46, 8.49, 48.75], [-5.66, 5.11, 46.98], [-6.81, 8.32, 46.96], [-11.59, 7.26, 46.96], [-9.29, 10.28, 46.98], [-13.1, 8.55, 47.02], [-6.49, 10.46, 47.0], [-7.26, 6.21, 46.99], [-3.89, 7.32, 45.31], [-8.67, 6.16, 45.31], [-9.79, 9.47, 45.31], [-11.01, 8.0, 45.31], [-11.3, 10.69, 45.3], [-8.27, 8.29, 45.31], [-5.47, 8.45, 45.31], [-5.69, 5.11, 43.62], [-6.87, 8.36, 43.62], [-11.59, 7.26, 43.62], [-9.21, 10.2, 43.62], [-13.1, 8.48, 43.62], [-6.47, 10.5, 43.62], [-7.27, 6.25, 43.62], [-3.89, 7.32, 41.94], [-8.67, 6.16, 41.94], [-9.79, 9.47, 41.94], [-11.01, 8.0, 41.94], [-11.3, 10.69, 41.94], [-8.27, 8.29, 41.94], [-5.47, 8.45, 41.94], [-5.69, 5.11, 40.25], [-6.87, 8.36, 40.25], [-11.59, 7.26, 40.25], [-9.21, 10.2, 40.25], [-13.1, 8.48, 40.25], [-6.47, 10.5, 40.25], [-7.27, 6.25, 40.25], [-3.89, 7.32, 38.57], [-8.67, 6.16, 38.57], [-9.79, 9.47, 38.57], [-11.01, 8.0, 38.57], [-11.3, 10.69, 38.57], [-8.27, 8.29, 38.57], [-5.47, 8.45, 38.57], [-5.68, 5.11, 36.9], [-6.85, 8.38, 36.88], [-11.59, 7.28, 36.9], [-9.25, 10.24, 36.88], [-13.1, 8.52, 36.85], [-6.47, 10.52, 36.85], [-7.27, 6.27, 36.85], [-3.84, 7.32, 35.18], [-8.66, 6.23, 35.14], [-9.84, 9.52, 35.2], [-11.08, 8.07, 35.21], [-11.38, 10.77, 35.19], [-8.29, 8.37, 35.18], [-5.42, 8.51, 35.16], [-5.67, 5.35, 33.74], [-6.85, 8.45, 33.55], [-11.64, 7.19, 33.59], [-9.39, 10.35, 33.58], [-12.94, 8.62, 33.31], [-6.54, 10.55, 33.53], [-7.2, 6.42, 33.56]], "relaxed_positions_A": [[-8.11, 11.46, 7.14], [-13.51, 8.66, 7.45], [-8.1, 10.87, 9.48], [-9.9, 9.28, 9.79], [-11.71, 8.24, 12.51], [-9.91, 11.05, 12.8], [-8.1, 8.85, 14.87], [-9.91, 10.44, 15.17], [-11.71, 7.19, 17.77], [-13.51, 8.79, 18.06], [-8.1, 10.99, 20.13], [-9.91, 9.4, 20.43], [-11.71, 8.24, 23.03], [-9.91, 11.05, 23.32], [-8.1, 8.85, 25.39], [-9.91, 10.44, 25.69], [-11.77, 7.34, 28.25], [-13.51, 8.89, 28.5], [-8.02, 10.95, 30.71], [-9.75, 9.33, 31.12], [-4.5, 7.06, 7.14], [-6.3, 8.66, 7.45], [-4.5, 6.47, 9.48], [-6.3, 4.87, 9.79], [-4.5, 8.24, 12.51], [-6.3, 6.64, 12.8], [-4.5, 4.44, 14.87], [-6.3, 6.03, 15.17], [-4.5, 7.19, 17.77], [-6.3, 8.79, 18.06], [-4.5, 6.58, 20.13], [-6.3, 4.99, 20.43], [-4.5, 8.24, 23.03], [-6.3, 6.64, 23.32], [-4.5, 4.44, 25.39], [-6.3, 6.03, 25.69], [-4.48, 7.21, 28.21], [-6.37, 8.7, 28.64], [-4.49, 6.65, 30.53], [-6.17, 4.91, 30.9], [-8.11, 7.06, 7.14], [-9.9, 8.66, 7.45], [-8.1, 6.47, 9.48], [-6.3, 9.28, 9.79], [-8.1, 8.24, 12.51], [-9.91, 6.64, 12.8], [-4.5, 8.85, 14.87], [-6.3, 10.44, 15.17], [-8.1, 7.19, 17.77], [-9.91, 8.79, 18.06], [-8.1, 6.58, 20.13], [-6.3, 9.4, 20.43], [-8.1, 8.24, 23.03], [-9.91, 6.64, 23.32], [-4.5, 8.85, 25.39], [-6.3, 10.44, 25.69], [-8.22, 7.14, 28.31], [-9.92, 8.83, 28.67], [-8.11, 6.45, 30.63], [-6.28, 9.4, 30.9], [-0.9, 7.06, 7.14], [-6.3, 4.25, 7.45], [-0.9, 6.47, 9.48], [-2.7, 4.87, 9.79], [-4.5, 3.83, 12.51], [-2.7, 6.64, 12.8], [-0.9, 4.44, 14.87], [-2.7, 6.03, 15.17], [-4.5, 2.78, 17.77], [-6.3, 4.38, 18.06], [-0.9, 6.58, 20.13], [-2.7, 4.99, 20.43], [-4.5, 3.83, 23.03], [-2.7, 6.64, 23.32], [-0.9, 4.44, 25.39], [-2.7, 6.03, 25.69], [-4.33, 2.88, 28.43], [-6.29, 4.43, 28.57], [-0.85, 7.0, 30.72], [-2.5, 5.42, 30.89], [-11.71, 11.46, 7.14], [0.9, 4.25, 7.45], [-11.7, 10.87, 9.48], [-13.5, 9.28, 9.79], [2.7, 3.83, 12.51], [0.9, 2.24, 12.8], [-11.71, 8.85, 14.87], [0.9, 1.63, 15.17], [-11.71, 11.6, 17.77], [0.9, 4.38, 18.06], [-11.71, 10.99, 20.13], [-13.51, 9.4, 20.43], [2.7, 3.83, 23.03], [0.9, 2.24, 23.32], [-11.71, 8.85, 25.39], [0.9, 1.63, 25.69], [-11.63, 11.73, 28.39], [1.01, 4.44, 28.66], [-11.46, 10.98, 31.1], [-13.17, 9.12, 31.38], [-0.9, 2.65, 7.14], [-2.7, 4.25, 7.45], [-0.9, 2.06, 9.48], [0.9, 4.87, 9.79], [-0.9, 3.83, 12.51], [-2.7, 2.24, 12.8], [2.7, 4.44, 14.87], [0.9, 6.03, 15.17], [-0.9, 2.78, 17.77], [-2.7, 4.38, 18.06], [-0.9, 2.17, 20.13], [0.9, 4.99, 20.43], [-0.9, 3.83, 23.03], [-2.7, 2.24, 23.32], [2.7, 4.44, 25.39], [0.9, 6.03, 25.69], [-0.65, 3.09, 27.93], [-2.51, 4.52, 28.68], [-0.52, 1.92, 31.43], [0.4, 4.12, 32.03], [-11.1, 12.16, 50.07], [-1.79, 2.01, 50.17], [-2.69, 4.91, 50.16], [-3.66, 3.3, 50.26], [-3.96, 6.2, 50.42], [-1.11, 3.98, 50.43], [1.76, 4.37, 50.33], [-12.89, 9.54, 48.74], [0.32, 3.97, 48.72], [-4.45, 2.85, 48.64], [-2.07, 5.81, 48.58], [-5.91, 4.15, 48.75], [0.63, 6.04, 48.41], [-0.09, 1.88, 48.72], [-11.1, 11.72, 46.95], [-1.44, 1.7, 46.94], [-2.62, 5.05, 46.93], [-3.92, 3.66, 46.95], [-4.13, 6.34, 47.0], [-1.12, 3.85, 46.97], [1.71, 4.0, 46.96], [-12.93, 9.52, 45.28], [0.3, 3.95, 45.28], [-4.42, 2.85, 45.28], [-2.04, 5.79, 45.28], [-5.93, 4.07, 45.28], [0.7, 6.09, 45.28], [-0.1, 1.83, 45.28], [-11.13, 11.72, 43.59], [-1.5, 1.74, 43.6], [-2.62, 5.06, 43.6], [-3.84, 3.59, 43.6], [-4.13, 6.28, 43.59], [-1.1, 3.88, 43.6], [1.7, 4.04, 43.6], [-12.93, 9.52, 41.91], [0.3, 3.95, 41.91], [-4.42, 2.85, 41.91], [-2.04, 5.79, 41.91], [-5.93, 4.07, 41.91], [0.7, 6.09, 41.91], [-0.1, 1.83, 41.91], [-11.13, 11.72, 40.23], [-1.5, 1.74, 40.23], [-2.62, 5.06, 40.23], [-3.84, 3.59, 40.23], [-4.13, 6.28, 40.23], [-1.1, 3.88, 40.23], [1.7, 4.04, 40.23], [-12.93, 9.52, 38.54], [0.3, 3.95, 38.54], [-4.42, 2.85, 38.54], [-2.04, 5.79, 38.54], [-5.93, 4.07, 38.54], [0.7, 6.09, 38.54], [-0.1, 1.83, 38.54], [-11.1, 11.71, 36.88], [-1.47, 1.71, 36.91], [-2.62, 5.05, 36.87], [-3.86, 3.6, 36.87], [-4.13, 6.3, 36.85], [-1.11, 3.84, 36.87], [1.73, 4.0, 36.93], [-12.94, 9.53, 35.13], [0.38, 3.88, 35.26], [-4.38, 2.81, 35.2], [-2.03, 5.79, 35.22], [-5.86, 4.06, 35.1], [0.7, 5.96, 35.35], [-0.16, 1.82, 35.12], [-11.08, 11.66, 33.42], [-1.71, 1.92, 33.6], [-2.62, 4.98, 33.54], [-3.45, 3.33, 33.65], [-4.03, 6.18, 33.5], [-0.9, 4.12, 33.46], [1.7, 4.03, 33.49], [-5.7, 5.55, 50.07], [-7.2, 8.62, 50.17], [-8.09, 11.52, 50.16], [-9.06, 9.92, 50.26], [-12.97, 8.4, 50.42], [-10.11, 6.18, 50.43], [-7.24, 6.57, 50.33], [-3.89, 7.34, 48.74], [-8.69, 6.18, 48.72], [-9.86, 9.47, 48.64], [-11.07, 8.02, 48.58], [-11.31, 10.76, 48.75], [-8.38, 8.25, 48.41], [-5.5, 8.49, 48.72], [-5.69, 5.11, 46.95], [-6.84, 8.32, 46.94], [-11.62, 7.26, 46.93], [-9.32, 10.27, 46.95], [-13.13, 8.55, 47.0], [-6.52, 10.46, 46.97], [-7.29, 6.2, 46.96], [-3.92, 7.31, 45.28], [-8.71, 6.15, 45.28], [-9.82, 9.47, 45.28], [-11.05, 8.0, 45.28], [-11.33, 10.69, 45.28], [-8.31, 8.29, 45.28], [-5.51, 8.45, 45.28], [-5.72, 5.11, 43.59], [-6.9, 8.36, 43.6], [-11.62, 7.26, 43.6], [-9.25, 10.2, 43.6], [-13.13, 8.48, 43.59], [-6.51, 10.49, 43.6], [-7.31, 6.24, 43.6], [-3.92, 7.31, 41.91], [-8.71, 6.15, 41.91], [-9.82, 9.47, 41.91], [-11.05, 8.0, 41.91], [-11.33, 10.69, 41.91], [-8.31, 8.29, 41.91], [-5.51, 8.45, 41.91], [-5.72, 5.11, 40.23], [-6.9, 8.36, 40.23], [-11.62, 7.26, 40.23], [-9.25, 10.2, 40.23], [-13.13, 8.48, 40.23], [-6.51, 10.49, 40.23], [-7.31, 6.24, 40.23], [-3.92, 7.31, 38.54], [-8.71, 6.15, 38.54], [-9.82, 9.47, 38.54], [-11.05, 8.0, 38.54], [-11.33, 10.69, 38.54], [-8.31, 8.29, 38.54], [-5.51, 8.45, 38.54], [-5.72, 5.1, 36.84], [-6.87, 8.37, 36.84], [-11.62, 7.27, 36.87], [-9.28, 10.24, 36.87], [-13.13, 8.52, 36.84], [-6.5, 10.5, 36.83], [-7.3, 6.26, 36.84], [-3.88, 7.3, 35.12], [-8.68, 6.22, 35.11], [-9.86, 9.51, 35.18], [-11.1, 8.06, 35.2], [-11.41, 10.76, 35.17], [-8.31, 8.36, 35.17], [-5.44, 8.5, 35.13], [-5.71, 5.27, 33.59], [-6.87, 8.44, 33.52], [-11.67, 7.18, 33.59], [-9.41, 10.33, 33.57], [-12.95, 8.6, 33.3], [-6.56, 10.55, 33.52], [-7.2, 6.41, 33.58]], "largest_force_eV_per_A": 0.029}, "notes_on_the_results": {"warnings": ["The joined cell has rearranged, moving an atom of Ge in GeS by 1.5 Å, and another search could end elsewhere.", "The crystals have begun to react or mix, and the values include that. These atoms have lost at least half of their shortest bonds to their own crystal, and are bonded to the other: 1 Ge of GeS (from S to O)."]}, "run_times": ["structure search with the learned potential PET-MAD and D3 (274 atoms): 1,190 s on 16 vCPUs (AMD EPYC).", "r²SCAN+rVV10 potentials and edges of a bulk crystal in our DFT code, 2 runs (7 to 8 atoms): 6 to 7 s each on 16 vCPUs (AMD EPYC, Intel Xeon).", "HSE06 band edges of a bulk crystal in our DFT code, 2 runs (7 to 8 atoms): 6 to 10 s each on 16 vCPUs (AMD EPYC).", "r²SCAN+rVV10 relaxation of a slab in our DFT code (274 atoms): 1,185 s on 60 vCPUs (AMD EPYC).", "r²SCAN+rVV10 single point of a slab in our DFT code (274 atoms): 372 s on 60 vCPUs (AMD EPYC).", "r²SCAN+rVV10 relaxation of a slab in our DFT code, 2 runs (120 to 154 atoms): 152 to 270 s each on 16 vCPUs (AMD EPYC).", "r²SCAN+rVV10 single point of a slab in our DFT code, 2 runs (120 to 154 atoms): 69 to 139 s each on 16 vCPUs (AMD EPYC, Intel Xeon)."]}